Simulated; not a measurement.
{"material": "P2₁2₁2₁ Rb₂Se₅(001) on Pm-3m Sr₃BiN(110)", "family": "junctions of semiconductors and insulators", "design": {"substrate": "Sr3BiN", "film": "Rb2Se5", "fit": 1}, "method": "Our DFT code. r²SCAN+rVV10 with PAW at 480 eV and a dipole correction, on two stoichiometric slabs that meet at one interface, in vacuum. A metal's slab is about 12 Å thick, and another's about 18 to 22 Å, or less in the densest crystals. The learned potential PET-MAD, with D3, thins the strained film, relaxes each slab's far face, and searches the placings of a few stored endings. It moves a magnetic metal, and some other magnets, only as a whole, and those thin as a usual metal does. For up to three pairs of endings, DFT then relaxes up to 6 Å on each side of the interface, with the rest of the film rigid, and the same atoms of each slab alone. The values are those of the pair with the highest work of separation less the cost of its two cuts, which is the potential's less what the bare slabs gain in DFT. Band edges are the unstrained bulk crystals' in HSE06, plus spin–orbit shifts from r²SCAN in VASP where an element is as heavy as Cu (in a magnet, only with Se, Br, Te or I). They are lined up by the atoms' potentials in each slab's middle, and followed to the interface along any field there. Where a metal's carriers enter r²SCAN's own bands, they are read just behind the relaxed atoms. The crystals were relaxed once beforehand in VASP's r²SCAN+rVV10, and PET-MAD ranked their faces.", "check_against_measurements": {"summary": "The valence offsets were compared with published measurements on 103 pairs, whatever face was measured, and the conduction offsets on 40, many of them derived from measured gaps. They were 0.91 and 0.93 eV off (root mean square). Half of the valence offsets were within 0.38 eV, but 19 missed by over 1 eV, and the worst by 3.9 eV. Sorted afterwards, those with a face that is said to be made neutral by a partly filled plane, or with a warning of a field, did no better than predicting no change, and those with a gap of over 6 eV were about 1.2 eV off. The work and the dipole are unchecked. About a fifth of the library was added after this comparison: most of its magnets, ordered alloys and semimetals, every crystal of over 24 atoms, and those with Pr, Nd or a noble gas.", "properties": {"valence offset": {"bar": "missed, with a mean error in a change of 0.92 eV, against a bar of 0.35 and 1.76 for predicting no change", "least_change_taken_as_resolved": "0.95 eV"}, "conduction offset": {"bar": "missed, with a mean error in a change of 0.70 eV, against a bar of 0.35 and 1.42 for predicting no change", "least_change_taken_as_resolved": "0.95 eV"}}}, "no_result": "The band edges of bulk Rb₂Se₅ couldn't be calculated, so no DFT was run on the interface. The electrons did not reach self-consistency.", "run_times": ["r²SCAN+rVV10 potentials and edges of a bulk crystal in our DFT code, 2 runs (5 to 28 atoms): 5 to 22 s each on 16 vCPUs (AMD EPYC).", "HSE06 band edges of a bulk crystal in our DFT code (5 atoms): 6 s on 16 vCPUs (AMD EPYC).", "HSE06 band edges of a bulk crystal in our DFT code (28 atoms): 33 s on 60 vCPUs (AMD EPYC).", "structure search with the learned potential PET-MAD and D3 (246 atoms): 769 s on 16 vCPUs (AMD EPYC)."]}